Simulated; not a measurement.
{"property": "energy of slip along a plane", "host": "Al3Sc", "host_structure": "L1₂", "slip": "slip by 1/2[1 -1 0] on (1 1 1)", "condition": "+2% of biaxial strain", "series": ["The slip by 1/2[1 -1 0] on (1 1 1) in L1₂ Al3Sc, by biaxial strain"], "definition": "It's the generalised stacking-fault energy: the excess over the perfect crystal, for each unit of area, as the crystal above a plane slips on that below. Its highest value is the unstable fault energy, and isn't a dislocation's Peierls barrier. On the straight path the atoms and the cell relax only along the normal. On the free path they also relax sideways, at right angles to the vector. No atom relaxes along the vector, and the plane keeps its smallest cell, so a lower route may exist. Where the plane has unlike gaps between its layers of atoms, the curve is for one of them, which the structure shows. The strain lies in the fault's plane, and the crystal is free along the normal.", "method": "r²SCAN, with plane waves and PAW, in a leaning periodic cell of 36 atoms with no vacuum, and one slip plane in its 21 Å. The learned potential PET-MAD mapped 121 shifts, up to 1.0 Å to either side of the straight path, in the unstrained neutral crystal. Its lowest route gave the free path's starts. The plane waves faded out smoothly about a cutoff of 330 eV, with Gaussian smearing of 0.2 eV, and energies are taken to zero width. It was relaxed on 6×6×2 k-points, and its energy is on 10×10×2. The DFT code's search for lower electronic states ran on each final structure, on the coarser mesh, and included magnetic ones. PBEsol, RPBE and LDA repeated the highest points and the end as single points on r²SCAN's structures, at 300, 300 and 300 eV. The structures were scaled by 0.996 for PBEsol, 1.013 for RPBE and 0.987 for LDA, which brings the pure host to that functional's own volume. There is no spin–orbit coupling, and no vibration or temperature. Neighbours are listed out to 3.53 Å, or to 1.22 times the nearest one's distance if that is more.", "known_errors": "The energy of slip hasn't been checked against measurements. Cells half as long again moved six curves' tops by 0.3% on average. A search on a wider grid, with about four times the points, found no lower unbroken path for any of 20 curves drawn at random. The effect of strain or of carriers hasn't been checked against measurements.", "geometry_r2SCAN": {"vector_in_the_printed_cells_ang": [-1.474, 2.553, 0.0], "its_length_ang": 2.948, "gap_between_the_atomic_planes_ang": 2.341}, "straight_path": {"highest_energy_mJ_per_m2": {"r2SCAN": 1037, "PBEsol": 962, "RPBE": 848, "LDA": 1015}, "its_share_of_the_vector": 0.6, "steepest_slope_r2SCAN_GPa": 9.8, "curve_r2SCAN": {"share_of_the_vector": [0.1, 0.2, 0.3, 0.4, 0.5, 0.6, 0.7, 0.8, 0.9, 1.0], "energy_mJ_per_m2": [111, 373, 650, 857, 985, 1037, 989, 833, 674, 607], "restoring_stress_GPa": [7.07, 9.77, 8.37, 5.58, 3.01, 0.15, -3.71, -5.84, -4.16, 0.0], "expansion_along_the_normal_ang": [0.03, 0.12, 0.32, 0.38, 0.39, 0.35, 0.29, 0.24, 0.22], "shortest_distance_across_the_plane_ang": ["Al–Al 2.77", "Al–Al 2.72", "Al–Al 2.70", "Al–Al 2.70", "Al–Al 2.70", "Al–Al 2.70", "Al–Al 2.71", "Al–Al 2.73", "Al–Al 2.78", "Al–Al 2.86"]}, "at_the_highest_point_r2SCAN": {"on_the_coarser_mesh_mJ_per_m2": 1015, "nearest_inequivalent_atoms": [{"element": "Sc", "height_ang": -1.36, "neighbours_ang": "1 Al at 2.863, 3 Al at 2.893, 6 Al at 2.948, 1 Sc at 3.377", "bader_charge_e": 1.3}, {"element": "Al", "height_ang": -1.28, "neighbours_ang": "1 Al at 2.701, 4 Al at 2.950, 2 Sc at 2.949, 2 Al at 2.962, 1 Sc at 2.983, 1 Al at 3.247", "bader_charge_e": -0.29}, {"element": "Al", "height_ang": 1.23, "neighbours_ang": "1 Al at 2.701, 4 Al at 2.950, 2 Sc at 2.949, 2 Al at 2.962, 1 Sc at 2.983, 1 Al at 3.247", "bader_charge_e": -0.29}, {"element": "Al", "height_ang": 1.27, "neighbours_ang": "1 Al at 2.701, 2 Al at 2.923, 3 Sc at 2.947, 4 Al at 2.948, 1 Al at 3.317", "bader_charge_e": -0.4}, {"element": "Sc", "height_ang": 1.31, "neighbours_ang": "1 Al at 2.863, 3 Al at 2.893, 6 Al at 2.948, 1 Sc at 3.377", "bader_charge_e": 1.3}, {"element": "Al", "height_ang": 1.36, "neighbours_ang": "2 Al at 2.853, 1 Sc at 2.863, 1 Sc at 2.875, 2 Sc at 2.948, 4 Al at 2.950, 1 Al at 3.456", "bader_charge_e": -0.61}], "cell_ang": [[5.895, 0.0, 0.0], [2.948, 5.105, 0.0], [-0.884, 1.532, 21.46]], "atoms_ang": ["Al 4.421 4.254 1.054", "Al 5.895 1.702 1.052", "Al 7.369 4.254 1.054", "Sc 2.948 1.702 1.044", "Al 4.421 0.851 3.397", "Al 2.948 3.404 3.396", "Al 1.474 0.851 3.400", "Sc 5.895 3.404 3.405", "Al 1.474 2.553 5.761", "Al 5.895 5.105 5.759", "Al 4.421 2.553 5.764", "Sc 2.948 5.105 5.734", "Al 4.421 4.254 8.051", "Al 5.895 1.702 8.139", "Al 7.369 4.254 8.184", "Sc 2.948 1.702 8.101", "Al 3.537 2.382 10.819", "Al 2.063 4.935 10.730", "Al 0.590 2.382 10.685", "Sc 5.011 4.935 10.769", "Al 6.485 4.084 13.108", "Al 2.063 1.532 13.111", "Al 3.537 4.084 13.105", "Sc 5.011 1.532 13.136", "Al 3.537 5.786 15.473", "Al 5.011 3.233 15.474", "Al 6.485 5.786 15.470", "Sc 2.063 3.233 15.464", "Al 3.537 2.382 17.816", "Al 2.063 4.935 17.818", "Al 0.590 2.382 17.816", "Sc 5.011 4.935 17.826", "Al 6.485 4.084 20.165", "Al 2.063 1.532 20.165", "Al 3.537 4.084 20.165", "Sc 5.011 1.532 20.165"]}}, "free_path": {"highest_energy_mJ_per_m2": {"r2SCAN": 718, "PBEsol": 664, "RPBE": 587, "LDA": 710}, "its_share_of_the_vector": 0.76, "curve_r2SCAN": {"share_of_the_vector": [0.1, 0.2, 0.3, 0.4, 0.5, 0.6, 0.7, 0.76, 0.8, 0.9, 1.0], "energy_mJ_per_m2": [108, 346, 559, 617, 576, 619, 702, 718, 709, 641, 595], "restoring_stress_GPa": [6.75, 8.38, 5.1, -0.91, -0.44, 2.85, 1.88, -0.07, -1.31, -2.54, 0.0], "expansion_along_the_normal_ang": [0.03, 0.1, 0.17, 0.22, 0.22, 0.22, 0.21], "move_to_the_side_ang": [-0.04, -0.15, -0.36, -0.7, -0.89, -0.85, -0.69, -0.56, -0.47, -0.26, -0.18], "shortest_distance_across_the_plane_ang": ["Al–Al 2.79", "Al–Al 2.77", "Al–Al 2.80", "Al–Al 2.86", "Al–Al 2.84", "Al–Al 2.73", "Al–Al 2.72", "Al–Al 2.74", "Al–Al 2.75", "Al–Al 2.78", "Al–Al 2.80"]}, "at_the_highest_point_r2SCAN": {"on_the_coarser_mesh_mJ_per_m2": 703, "nearest_inequivalent_atoms": [{"element": "Sc", "height_ang": -1.25, "neighbours_ang": "1 Al at 2.823, 1 Al at 2.859, 1 Al at 2.864, 1 Al at 2.928, 2 Al at 2.942, 2 Al at 2.951, 1 Al at 2.957, 1 Al at 2.963, 1 Sc at 3.029", "bader_charge_e": 1.25}, {"element": "Al", "height_ang": -1.12, "neighbours_ang": "1 Al at 2.803, 1 Al at 2.863, 1 Al at 2.883, 1 Al at 2.912, 1 Sc at 2.944, 2 Al at 2.948, 2 Sc at 2.957, 1 Al at 2.962, 1 Al at 3.013, 1 Al at 3.493", "bader_charge_e": -0.38}, {"element": "Al", "height_ang": -1.12, "neighbours_ang": "1 Al at 2.748, 1 Al at 2.862, 1 Al at 2.883, 1 Al at 2.900, 1 Sc at 2.930, 1 Al at 2.942, 1 Al at 2.947, 2 Sc at 2.951, 1 Al at 2.995, 1 Al at 3.013, 1 Al at 3.507", "bader_charge_e": -0.33}, {"element": "Al", "height_ang": -1.09, "neighbours_ang": "1 Al at 2.741, 1 Al at 2.900, 1 Sc at 2.928, 1 Sc at 2.941, 3 Al at 2.947, 1 Sc at 2.963, 1 Sc at 2.970, 1 Al at 2.976, 1 Al at 2.995, 1 Al at 3.493, 1 Al at 3.507", "bader_charge_e": -0.52}, {"element": "Al", "height_ang": 1.25, "neighbours_ang": "1 Al at 2.741, 1 Al at 2.900, 1 Sc at 2.928, 1 Sc at 2.941, 3 Al at 2.947, 1 Sc at 2.963, 1 Sc at 2.970, 1 Al at 2.976, 1 Al at 2.996, 1 Al at 3.493, 1 Al at 3.507", "bader_charge_e": -0.52}, {"element": "Al", "height_ang": 1.28, "neighbours_ang": "1 Al at 2.803, 1 Al at 2.862, 1 Al at 2.882, 1 Al at 2.911, 1 Sc at 2.944, 2 Al at 2.948, 2 Sc at 2.957, 1 Al at 2.961, 1 Al at 3.013, 1 Al at 3.493", "bader_charge_e": -0.38}], "cell_ang": [[5.895, 0.0, 0.0], [2.948, 5.105, 0.0], [-0.632, 2.222, 21.294]], "atoms_ang": ["Al 4.418 4.253 1.319", "Al 5.894 1.701 1.318", "Al 7.372 4.256 1.319", "Sc 2.946 1.701 1.305", "Al 4.420 0.850 3.664", "Al 2.952 3.406 3.661", "Al 1.474 0.851 3.663", "Sc 5.895 3.404 3.666", "Al 1.468 2.549 6.005", "Al 5.895 5.105 6.009", "Al 4.444 2.566 6.008", "Sc 2.940 5.101 6.028", "Al 4.460 4.277 8.443", "Al 5.952 1.734 8.418", "Al 7.360 4.249 8.413", "Sc 2.998 1.731 8.284", "Al 3.748 3.049 10.788", "Al 2.256 5.591 10.814", "Al 0.848 3.076 10.820", "Sc 5.211 5.595 10.948", "Al 6.740 4.776 13.226", "Al 2.313 2.220 13.222", "Al 3.764 4.760 13.223", "Sc 5.268 2.225 13.203", "Al 3.788 6.476 15.568", "Al 5.256 3.920 15.571", "Al 6.734 6.474 15.569", "Sc 2.313 3.922 15.566", "Al 3.790 3.073 17.913", "Al 2.314 5.625 17.914", "Al 0.836 3.070 17.912", "Sc 5.262 5.625 17.927", "Al 6.736 4.774 20.263", "Al 2.314 2.221 20.263", "Al 3.788 4.774 20.263", "Sc 5.262 2.221 20.263"]}}, "energy_at_the_straight_path's_end_mJ_per_m2": {"r2SCAN": 607, "PBEsol": 564, "RPBE": 496, "LDA": 610}, "perfect_crystal_r2SCAN": {"space_group": "Pm-3m (221)", "unstrained_cell_to_which_the_indices_refer": {"a_ang": 4.087, "b_ang": 4.087, "c_ang": 4.087, "alpha": 90.0, "beta": 90.0, "gamma": 90.0}, "bulk_modulus_at_fixed_shape_and_sites_GPa": 94, "stress_xx_yy_zz_GPa_tension_positive": [4.0, 4.0, 0.0], "atoms": [{"element": "Al", "neighbours_ang": "4 Al at 2.894, 2 Sc at 2.894, 4 Al at 2.948, 2 Sc at 2.948", "bader_charge_e": -0.43}, {"element": "Sc", "neighbours_ang": "6 Al at 2.894, 6 Al at 2.948", "bader_charge_e": 1.28}]}, "run_times": ["r²SCAN relaxation of the perfect crystal, in the DFT code (4 atoms): 14 s on 8 vCPUs (AMD EPYC).", "a search of paths of slip on the learned potential PET-MAD (24 atoms): 38 s on 16 vCPUs (AMD EPYC).", "r²SCAN single points of the perfect crystal, in the DFT code (36 atoms): 128 s on 8 vCPUs (Intel Xeon).", "r²SCAN relaxations and single points along a slip, in the DFT code, 22 runs (36 atoms): 100 to 555 s each on 16 vCPUs (AMD EPYC, AMD EPYC 9755, Intel Xeon, Intel Xeon 6975P-C).", "PBEsol search for the perfect crystal's volume, in the DFT code (4 atoms): 5 s on 8 vCPUs (AMD EPYC).", "PBEsol single points on r²SCAN's structures, in the DFT code (36 atoms): 226 s on 16 vCPUs (Intel Xeon).", "RPBE search for the perfect crystal's volume, in the DFT code (4 atoms): 6 s on 8 vCPUs (AMD EPYC).", "RPBE single points on r²SCAN's structures, in the DFT code (36 atoms): 212 s on 16 vCPUs (Intel Xeon).", "LDA search for the perfect crystal's volume, in the DFT code (4 atoms): 5 s on 8 vCPUs (AMD EPYC).", "LDA single points on r²SCAN's structures, in the DFT code (36 atoms): 211 s on 16 vCPUs (Intel Xeon)."]}